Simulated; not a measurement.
{"material": "amorphous Si₄₀La₃₇Al₂₃ oxynitride with 20% N", "family": "silicate, aluminate and oxynitride glasses", "design": {"Al": 23, "Mg": 0, "Sr": 0, "La": 37, "Y": 0, "Sc": 0, "Ta": 0, "Ti": 0, "nitrogen": 20}, "nominal_atomic_percent": {"Si": 15.71, "La": 14.54, "Al": 9.04, "O": 48.57, "N": 12.14}, "method": "One small cell of this glass, which a learned potential quenched from the melt. r²SCAN in the DFT code relaxed the atoms without spin, in a cell whose volume the potential had set, and HSE06 was run on the result. A gap lies between a cell's highest filled and lowest empty levels at Γ, so tail and defect states count. The formation energy is from the elements' crystals and O₂ and N₂ molecules, with no correction. The quench is many orders of magnitude faster than any real melt's, and the glass has no hydrogen or pores, so a deposited film may be denser or lighter. This composition may crystallise, unmix or lose nitrogen when it is really melted.", "check_against_measurements": "None of these values has been checked against measurements.", "atoms_in_the_cell": {"Al": 7, "La": 11, "N": 10, "O": 38, "Si": 13}, "shows_crystalline_order": false, "formation_energy_ev_per_atom": -2.854, "r2scan_gap_ev": 3.599, "hse06_gap_ev": 4.669, "relaxation": {"converged": true, "steps": 8, "energy_change_ev": -0.118, "largest_force_left_ev_per_angstrom": 0.034}, "structure_from_the_learned_potential": {"cubic_cell_side_angstrom": 10.348, "positions_angstrom": {"Al": [[5.88, 1.869, 6.996], [3.929, 6.535, 4.658], [2.664, 7.441, 9.325], [7.717, 0.102, 8.18], [10.214, 8.67, 7.867], [2.356, 8.616, 2.894], [5.298, 9.222, 10.16]], "La": [[3.076, 2.731, 6.201], [3.066, 9.312, 6.4], [9.796, 0.593, 5.226], [5.479, 5.608, 7.488], [9.66, 6.313, 2.302], [4.872, 6.308, 1.419], [7.433, 8.093, 5.465], [4.762, 2.656, 10.001], [5.515, 0.733, 3.817], [9.242, 4.761, 6.864], [0.045, 2.69, 0.944]], "N": [[7.425, 3.965, 3.346], [2.868, 10.042, 3.946], [0.006, 2.654, 8.656], [8.496, 8.23, 1.107], [1.289, 4.541, 7.06], [9.537, 10.348, 8.274], [10.063, 8.571, 6.003], [7.208, 6.748, 2.982], [6.39, 4.293, 0.645], [2.083, 7.032, 5.604]], "O": [[7.367, 10.149, 6.46], [3.109, 6.21, 8.107], [4.555, 0.814, 6.394], [3.649, 5.112, 5.861], [3.375, 2.281, 3.957], [9.006, 5.081, 0.402], [9.001, 7.611, 8.659], [2.274, 9.159, 1.205], [5.076, 5.409, 3.741], [8.309, 2.406, 1.258], [5.797, 8.722, 1.445], [6.379, 2.522, 5.423], [8.0, 1.339, 3.871], [1.388, 0.644, 9.79], [0.748, 8.02, 3.453], [0.767, 1.512, 3.503], [9.846, 6.172, 4.812], [2.743, 2.865, 8.676], [7.066, 5.598, 5.537], [9.005, 2.978, 5.544], [4.097, 0.22, 10.187], [2.261, 6.686, 0.525], [7.53, 4.677, 8.466], [1.412, 0.859, 6.995], [6.603, 1.407, 8.513], [5.776, 2.083, 1.975], [6.944, 9.193, 9.323], [3.52, 4.434, 0.809], [2.54, 1.396, 1.615], [1.195, 4.612, 9.837], [1.561, 8.428, 8.39], [4.942, 7.569, 5.781], [1.077, 4.696, 1.987], [3.485, 7.3, 3.123], [7.203, 9.296, 3.524], [4.334, 7.935, 9.543], [5.054, 3.358, 7.566], [6.916, 6.641, 9.903]], "Si": [[7.979, 7.949, 9.886], [2.561, 0.199, 0.479], [0.52, 7.447, 5.018], [1.349, 3.659, 8.533], [6.69, 5.426, 3.915], [0.493, 1.054, 8.402], [7.221, 8.299, 2.233], [2.37, 5.779, 6.71], [2.351, 1.194, 3.308], [7.563, 5.065, 10.055], [6.997, 3.174, 1.807], [7.743, 2.765, 4.544], [2.062, 5.099, 0.768]]}}, "structure_relaxed_by_dft": {"cubic_cell_side_angstrom": 10.348, "positions_angstrom": {"Al": [[5.87, 1.874, 6.997], [3.929, 6.547, 4.654], [2.65, 7.454, 9.357], [7.713, 0.103, 8.176], [10.216, 8.688, 7.869], [2.345, 8.603, 2.886], [5.288, 9.226, 10.203]], "La": [[3.089, 2.752, 6.133], [3.066, 9.313, 6.386], [9.784, 0.595, 5.254], [5.478, 5.625, 7.466], [9.665, 6.311, 2.289], [4.86, 6.307, 1.427], [7.517, 8.065, 5.45], [4.73, 2.647, 9.995], [5.54, 0.691, 3.822], [9.247, 4.767, 6.876], [10.34, 2.702, 0.898]], "N": [[7.411, 3.958, 3.336], [2.875, 10.014, 3.941], [0.017, 2.663, 8.629], [8.499, 8.22, 1.083], [1.299, 4.563, 7.062], [9.539, 0.016, 8.258], [10.114, 8.603, 6.01], [7.215, 6.757, 3.003], [6.371, 4.289, 0.649], [2.083, 7.022, 5.58]], "O": [[7.378, 10.108, 6.462], [3.124, 6.255, 8.1], [4.541, 0.827, 6.4], [3.672, 5.129, 5.879], [3.504, 2.219, 3.923], [8.99, 5.055, 0.405], [8.968, 7.621, 8.619], [2.265, 9.14, 1.193], [5.075, 5.419, 3.739], [8.269, 2.382, 1.223], [5.807, 8.736, 1.484], [6.342, 2.514, 5.411], [7.993, 1.365, 3.864], [1.405, 0.66, 9.771], [0.741, 8.004, 3.45], [0.859, 1.61, 3.666], [9.781, 6.231, 4.834], [2.768, 2.87, 8.646], [7.062, 5.563, 5.545], [8.949, 2.99, 5.581], [4.088, 0.219, 10.213], [2.232, 6.656, 0.531], [7.528, 4.699, 8.462], [1.436, 0.876, 6.988], [6.598, 1.406, 8.51], [5.766, 2.056, 1.954], [6.916, 9.182, 9.321], [3.52, 4.425, 0.781], [2.472, 1.372, 1.631], [1.19, 4.586, 9.834], [1.549, 8.423, 8.403], [4.938, 7.599, 5.763], [1.076, 4.668, 1.989], [3.478, 7.283, 3.105], [7.313, 9.295, 3.523], [4.328, 7.918, 9.618], [5.065, 3.375, 7.576], [6.901, 6.635, 9.915]], "Si": [[7.963, 7.942, 9.873], [2.537, 0.19, 0.487], [0.519, 7.457, 5.019], [1.37, 3.656, 8.518], [6.689, 5.421, 3.919], [0.501, 1.062, 8.378], [7.25, 8.304, 2.232], [2.378, 5.798, 6.711], [2.388, 1.195, 3.332], [7.546, 5.058, 10.056], [6.974, 3.154, 1.8], [7.716, 2.777, 4.554], [2.048, 5.071, 0.768]]}}, "run_times": ["a learned potential's quench at 7 K/ps in LAMMPS, 4 melts to a run, 4 runs (400 to 402 atoms): 2,925 to 2,996 s each on 4 vCPUs (Intel Xeon).", "a learned potential's quench of 6 small cells in LAMMPS (79 atoms): 263 s on 4 vCPUs (AMD EPYC).", "r²SCAN relaxation, 6 runs (79 to 81 atoms): 41 to 109 s each on 16 vCPUs (Intel Xeon).", "r²SCAN single point, 6 runs (79 to 81 atoms): 5 to 13 s each on 16 vCPUs (Intel Xeon).", "HSE06 single point, 6 runs (79 to 81 atoms): 21 to 38 s each on 16 vCPUs (Intel Xeon)."]}